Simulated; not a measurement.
{"property": "nucleation of a metal on a surface: a small cluster, flat against heaped", "metal": "Ir", "atoms": 6, "substrate": "Mo(110)", "series": ["Ir clusters on Mo(110), by the number of atoms", "Clusters of 6 atoms on Mo(110), by the metal", "Clusters of 6 Ir atoms, by the substrate"], "slab": "The slab was cut from the bulk crystal, and its lowest 48 atoms are held. Its cell has 96 atoms.", "method": "Plane-wave PAW DFT, with a dipole correction, a 3×3 k-mesh and 0.15 eV of Gaussian smearing, from which the energies are extrapolated to none. r²SCAN+rVV10 (cutoff 570 eV) chose the structures. RPBE (420 eV) and PBEsol (420 eV) relaxed those again wherever they give a value, with no wider search. Each of these has its own lattice constant. In the DFT code each final energy had a search for lower electronic states with collinear spins, which doesn't try every magnetic order. There is no spin–orbit, zero-point or thermal term, and no vibrations were calculated. The free atom is in each method's lowest state, which needn't be the real atom's.", "search": "The learned potentials PET-MAD-S v1.6.0 and PET-OMat-S v1.0.0 (with D3) relaxed 236 random, grown and altered starts, and any that split or came within 4.3 Å of its periodic image was dropped. r²SCAN+rVV10 at 450 eV on a 2×2 k-mesh shifted off Γ began to relax 13 of their low structures, and went on with 6, of which 3 had the full settings. A potential also chose some of the relaxations' steps, but every structure here ends on DFT's own forces (at most 0.06 eV/Å, or 0.08 in the other relaxed methods).", "definitions": "A cluster is heaped if an atom sits on top of others, or stands over 1.2 Å above one and clearly further from the slab, so an upright one counts. Any other is called flat, and can be tilted, puckered or even three-dimensional. Either may be a saddle. One under which a bond of the slab has parted counts apart, as reacted. Reactions, alloying and defects weren't searched for. But for their difference, the energies are of the lower of flat and heaped, and a positive binding is a gain.", "known_errors": "This method missed our own marks against measurements. In r²SCAN+rVV10, dimers' binding on metals had a median error of 47% (0.09 eV; always guessing the measured median gives 34%), too strong in 6 of 14, with the right sign in 10 of 11 changes over 0.1 eV. Lone atoms' binding, nearly all on metals, had a median error of 26% (0.53 eV; always guessing the measured median gives 15%), too strong in 21 of 26, with the right sign in 48 of 62 changes over 0.1 eV. Whether the flat cluster of six is the lower gave the observed wetting in 50 of 59 pairs, and wrongly said 'wets' in 9 and 'does not wet' in 0, while guessing that metals alone are wetted gets 50. No nitride, silica or passivated face was among these. A search of twice the effort from another seed, on 25 random pairs of this sort, ended over 0.1 eV lower for 8 of 129 structures and as much higher for 1 (by at most 1.2 eV, or 11% of that one's binding against free atoms). It found 6 forms that the first hadn't, and missed 3. With a denser mesh (and a metal one layer thicker) or a wider sheet, the binding per atom of 12 clusters of four against free atoms moved by at most 0.09 eV (2%). Heaped less flat moved by at most 0.11 eV (10% of its mean size), but for one case whose new search missed the lowest heap, by 2.0 eV.", "energies_eV": {"heaped less flat, for the whole cluster (positive if flat is lower)": {"r²SCAN+rVV10": 2.93, "RPBE": 2.79, "PBEsol": 2.75}, "binding per atom, against lone adatoms": {"r²SCAN+rVV10": 0.26, "RPBE": 0.17, "PBEsol": 0.3}, "binding of the last atom, against a lone adatom": {"r²SCAN+rVV10": 0.34, "RPBE": 0.22, "PBEsol": 0.37}, "energy per atom over the bulk metal": {"r²SCAN+rVV10": -0.1, "RPBE": -0.33, "PBEsol": -0.06}, "binding per atom, against free atoms": {"r²SCAN+rVV10": 7.68, "RPBE": 6.86, "PBEsol": 8.43}, "binding against two clusters, of 4 and 2 atoms": {"r²SCAN+rVV10": 0.72, "RPBE": 0.58, "PBEsol": 0.72}, "binding against two clusters, of 3 and 3 atoms": {"r²SCAN+rVV10": 0.76, "RPBE": 0.62, "PBEsol": 0.77}}, "agreement_on_the_sign": {"heaped less flat, for the whole cluster (positive if flat is lower)": "all 3 methods agree", "binding per atom, against lone adatoms": "all 3 methods agree"}, "structures_in_r²SCAN+rVV10": {"surface_cell_ang": [[10.89, -7.7], [7.26, 10.27]], "flat": {"shape": "a line", "raised_atoms": 0, "distances_between_neighbours_ang": [2.73, 2.73, 2.74, 2.74, 2.76], "each_atom's_nearest_in_the_slab_ang": ["Mo 2.43, Mo 2.49, Mo 2.76", "Mo 2.47, Mo 2.48, Mo 2.74, Mo 2.78", "Mo 2.46, Mo 2.47, Mo 2.77, Mo 2.78", "Mo 2.46, Mo 2.47, Mo 2.77, Mo 2.78", "Mo 2.47, Mo 2.48, Mo 2.74, Mo 2.78", "Mo 2.43, Mo 2.49, Mo 2.76"], "heights_over_the_clean_slab's_highest_atom_but_H_ang": [1.85, 1.84, 1.86, 1.86, 1.84, 1.85], "largest_move_of_a_slab_atom_but_H_ang": 0.22, "bader_charge_e": -4.47, "atoms'_Hirshfeld_moments_muB": [0.0, 0.0, 0.0, 0.0, 0.0, 0.0], "moment_of_the_cell_muB": 0.0, "work_function_eV": 4.53, "binding_within_the_cluster_lifted_off_and_frozen_eV": 11.99, "binding_of_that_frozen_cluster_to_the_slab_eV": 34.09, "distance_to_its_periodic_image_ang": 5.1, "atoms_from_its_middle_ang": ["Ir 2.24 -6.46 0.00", "Ir 1.40 -3.87 -0.01", "Ir 0.47 -1.29 0.01", "Ir -0.47 1.29 0.01", "Ir -1.40 3.87 -0.01", "Ir -2.24 6.47 0.00"], "nearest_slab_atoms_ang": ["Mo -1.30 7.81 -1.80", "Mo 1.30 -7.81 -1.80", "Mo -0.47 -2.75 -1.74", "Mo 0.47 2.75 -1.74", "Mo -1.38 -0.19 -1.74", "Mo 1.38 0.19 -1.74", "Mo 2.31 -2.38 -1.76", "Mo -2.31 2.38 -1.76", "Mo -0.39 5.29 -1.78", "Mo 0.39 -5.29 -1.78", "Mo 3.20 -4.98 -1.76", "Mo -3.20 4.98 -1.76", "Mo 4.02 -7.62 -1.76", "Mo -4.02 7.62 -1.76"]}, "heaped": {"shape": "three-dimensional", "raised_atoms": 1, "distances_between_neighbours_ang": [2.53, 2.54, 2.57, 2.67, 2.67, 2.67, 2.67, 2.69, 2.71], "each_atom's_nearest_in_the_slab_ang": ["Mo 2.42, Mo 2.52", "Mo 2.42, Mo 2.44, Mo 2.66", "Mo 2.49, Mo 2.50, Mo 2.68", "Mo 2.41, Mo 2.52", "Mo 2.57, Mo 2.58, Mo 2.72", "Mo 3.55"], "heights_over_the_clean_slab's_highest_atom_but_H_ang": [1.89, 1.84, 1.9, 1.9, 2.02, 3.68], "largest_move_of_a_slab_atom_but_H_ang": 0.21, "bader_charge_e": -3.33, "atoms'_Hirshfeld_moments_muB": [0.0, 0.0, 0.0, 0.0, 0.0, 0.0], "moment_of_the_cell_muB": 0.0, "work_function_eV": 4.69, "binding_within_the_cluster_lifted_off_and_frozen_eV": 18.86, "binding_of_that_frozen_cluster_to_the_slab_eV": 24.29, "distance_to_its_periodic_image_ang": 7.3, "atoms_from_its_middle_ang": ["Ir 0.63 2.07 -0.31", "Ir 2.10 -3.08 -0.36", "Ir -2.02 1.78 -0.30", "Ir -1.49 -0.84 -0.30", "Ir 1.18 -0.54 -0.19", "Ir -0.41 0.61 1.47"], "nearest_slab_atoms_ang": ["Mo -2.31 -2.09 -2.20", "Mo 1.50 3.31 -2.20", "Mo 3.24 -1.80 -2.08", "Mo 1.38 -4.62 -2.12", "Mo -1.25 3.31 -2.11", "Mo -3.22 0.51 -2.09", "Mo -0.40 0.59 -2.08", "Mo 2.39 0.69 -2.09", "Mo 0.38 -2.06 -2.11", "Mo -3.93 3.10 -2.04", "Mo 4.09 -4.47 -2.11"]}}, "lone_adatom": {"binding_against_the_free_atom_eV": {"r²SCAN+rVV10": 7.42, "RPBE": 6.69, "PBEsol": 8.13}, "in_r²SCAN+rVV10": {"each_atom's_nearest_in_the_slab_ang": ["Mo 2.42, Mo 2.42"], "heights_over_the_clean_slab's_highest_atom_but_H_ang": [1.81], "largest_move_of_a_slab_atom_but_H_ang": 0.11, "bader_charge_e": -0.86, "atoms'_Hirshfeld_moments_muB": [0.0], "moment_of_the_cell_muB": 0.0, "work_function_eV": 4.63}}, "free_atom's_unpaired_electrons": {"r²SCAN+rVV10": 3.0, "RPBE": 3.0, "PBEsol": 3.0}, "bulk_metal_cohesive_energy_eV": {"r²SCAN+rVV10": 7.58, "RPBE": 6.53, "PBEsol": 8.38}, "clean_slab_in_r²SCAN+rVV10": {"work_function_eV": 4.75}, "other_runs": "Those of the lone adatom, the clean slab and the other references are in this pair's record of two atoms, and each smaller cluster's in its own.", "run_times": ["search for a cluster's structures on the learned potential PET-MAD-S v1.6.0 (102 atoms): 960 s on 8 vCPUs (AMD EPYC).", "search for a cluster's structures on the learned potential PET-OMat-S v1.0.0 (102 atoms): 830 s on 8 vCPUs (AMD EPYC).", "r²SCAN+rVV10 points of a first look at a cluster (first steps chosen on PET-MAD-S v1.6.0, corrected to them), in the DFT code, 9 runs (102 atoms): 251 to 817 s each on 16 vCPUs (AMD EPYC, Intel Xeon).", "r²SCAN+rVV10 points of a first look at a cluster (first steps chosen on PET-OMat-S v1.0.0, corrected to them), in the DFT code, 4 runs (102 atoms): 272 to 792 s each on 16 vCPUs (AMD EPYC, Intel Xeon).", "r²SCAN+rVV10 points that relax a cluster (first steps chosen on PET-MAD-S v1.6.0, corrected to them), in the DFT code, 4 runs (102 atoms): 102 to 589 s each on 8 vCPUs (AMD EPYC, Intel Xeon).", "r²SCAN+rVV10 points that relax a cluster (first steps chosen on PET-OMat-S v1.0.0, corrected to them), in the DFT code (102 atoms): 486 s on 8 vCPUs (Intel Xeon).", "r²SCAN+rVV10 points that relax a cluster (first steps chosen on PET-MAD-S v1.6.0, corrected to them), in the DFT code (102 atoms): 439 s on 16 vCPUs (AMD EPYC).", "r²SCAN+rVV10 points that relax a cluster, with the search for lower states (first steps chosen on PET-MAD-S v1.6.0, corrected to them), in the DFT code, 3 runs (102 atoms): 711 to 1,013 s each on 32 vCPUs (AMD EPYC, Intel Xeon).", "RPBE points that relax a cluster, with the search for lower states (first steps chosen on PET-MAD-S v1.6.0, corrected to them), in the DFT code, 2 runs (102 atoms): 209 to 279 s each on 32 vCPUs (AMD EPYC, Intel Xeon).", "PBEsol points that relax a cluster, with the search for lower states (first steps chosen on PET-MAD-S v1.6.0, corrected to them), in the DFT code, 2 runs (102 atoms): 233 to 302 s each on 32 vCPUs (AMD EPYC, Intel Xeon).", "r²SCAN+rVV10 single points of a cluster lifted off its slab, with the search for lower states, in the DFT code, 2 runs (6 atoms): 877 to 1,601 s each on 8 vCPUs (AMD EPYC, Intel Xeon)."]}